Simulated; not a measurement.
{"material": "C2/m Sr₂Ru₃O₁₀(100) on C2/m AlWO₄(20-1)", "family": "metals on semiconductors and insulators", "design": {"substrate": "AlWO4", "film": "Sr2Ru3O10", "fit": 1}, "method": "One abrupt interface between two stoichiometric slabs in vacuum, at 0 K, with the film strained to the substrate. Indices are on the axes of each space group's standard setting. Each crystal was relaxed beforehand in r²SCAN+rVV10 in VASP. The learned potential PET-MAD ranked its faces and endings, and with D3 chose the arrangement, and but for magnetic metals and some other magnets set the film's thinning and inner displacements and each slab's far face, which DFT holds as they are. r²SCAN+rVV10 in our DFT code (PAW, 480 eV, dipole correction) relaxed up to 6 Å on each side of the interface, and the same atoms of each slab alone, for up to three pairs of endings. The values are those of the pair with the highest work of separation less the cost of its two cuts, which is the potential's less what the bare slabs gain in DFT. Band edges are those of the unstrained bulk crystals in HSE06, plus any spin–orbit shift from r²SCAN in VASP, lined up by the atoms' potentials in each slab's middle, and followed to the interface along any field there.", "check_against_measurements": {"summary": "The barriers were compared with published measurements on 249 pairs, whatever face was measured and with a pair's two barriers related by its measured gap, and were 0.45 eV off for electrons and 0.53 for holes (root mean square), with the largest misses on wide gaps. Their differences between two substrates under one metal beat predicting none, though for electrons only narrowly without the gaps of over 5 eV, but those between two metals on one substrate didn't: they were 0.44 eV off against 0.38, though 70% of those measured at 0.2 eV or more had the right sign. The works were compared with those of 62 pairs, mostly from liquid drops on ceramics or glass and then raised by 28% (the median by which the solid metals' calculated surface energies exceed their liquids' measured surface tensions), and were 0.76 J/m² too high on average, most of all on nitrides, SiC and diamond, and their differences were worse than predicting none (1.04 against 0.54 J/m²). The dipole is unchecked. Where two metals' barriers were calculated to differ by 0.65 eV or more, the measured difference was typically a third of that, so a ranking of metals is the calculation's, and may not hold in real contacts. The 25 electron barriers that were calculated at 0.6 eV or less, with 1.5 eV or more for holes, were 0.5 eV too low on average. About a fifth of the library was added after this comparison: most of its magnets, ordered alloys and semimetals, every crystal of over 24 atoms, and those with Pr, Nd or a noble gas. Eleven electron barriers with those metals, seven of them Cr's, were then 0.77 eV off, or 0.43 without Cr on BN, which was 2.2 eV too low. Three more were stopped unfinished.", "properties": {"electron barrier": {"bar": "missed, with an error in a change of substrate of 0.63 eV, against a bar of 0.40 and 1.31 for predicting no change", "least_change_taken_as_resolved": "0.65 eV"}, "hole barrier": {"bar": "missed, with an error in a change of substrate of 0.80 eV, against a bar of 0.40 and 1.71 for predicting no change", "least_change_taken_as_resolved": "0.8 eV"}}, "failed": {"a barrier's change between two metals on one substrate": "an error of 0.44 eV, against a bar of 0.40 and 0.38 for predicting no change", "work of separation": "an error in a change of 1.04 J/m², against a bar of 0.45 and 0.54 for predicting no change"}}, "known_limit": "Against measurements of liquid metals on crystals with a gap, this method's works of separation did worse than predicting no change. They are those of ideal, clean faces, and can be many times the measured ones, above all on diamond, SiC and nitrides.", "warnings": ["Nothing tests how far the two crystals would react in time, or whether this interface could be grown. Other faces, endings or oxygen contents can give very different values."], "caution": "Some of these results are doubtful; see the notes after them.", "substrate": {"formula": "AlWO4", "space_group": "C2/m", "lattice_lengths_A": [9.084, 5.71, 4.547], "face": "(20-1)", "cells_in_the_ending": 1, "outer_planes_before_relaxing": "O₂, Al₂W₂O₄ at 1.5 Å, O₂ at 2.9 Å", "on_the_relaxed_bare_face": "each element's outermost atom lies at a depth of 0.0 Å for O, 1.4 Å for W and 1.5 Å for Al", "hse06_gap_eV": 2.33, "r2scan_rvv10_gap_without_spin_orbit_coupling_eV": 1.41, "spin_orbit_coupling_included": true, "bare_ionisation_energy_eV": 7.59, "bare_electron_affinity_eV": 5.26}, "film": {"formula": "Sr2Ru3O10", "space_group": "C2/m", "lattice_lengths_A": [11.014, 5.528, 6.541], "face": "(100)", "cells_in_the_ending": 1, "outer_planes_before_relaxing": "SrO, O₂ at 0.5 Å, Ru₃O₄ at 1.9 Å", "on_the_relaxed_bare_face": "each element's outermost atom lies at a depth of 0.0 Å for O, 0.1 Å for Sr and 1.6 Å for Ru", "note": "The lattice lengths are the unstrained crystal's, and the bare levels the strained film's.", "bare_work_function_eV": 4.04}, "fit": "2 cells of Sr₂Ru₃O₁₀(100) on 2 of AlWO₄(20-1), with [010] along [010], in 71.9 Å² and 258 atoms; the film is strained by +3.3% and −3.7% in the plane and −0.4% along its normal", "values": {"electron_barrier_eV": 0.32, "hole_barrier_eV": 2.01, "work_of_separation_J_per_m2": 0.54, "shortest_distance_across_A": 2.55, "interface_dipole_eV": -1.54}, "standard_errors": {"electron_barrier_eV": 0.2, "hole_barrier_eV": 0.2, "interface_dipole_eV": 0.2}, "definitions": {"electron_barrier_eV": "The substrate's conduction edge less the Fermi level.", "hole_barrier_eV": "The Fermi level less the substrate's valence edge.", "work_of_separation_J_per_m2": "The energy to part the interface into two relaxed slabs, with the film still strained.", "shortest_distance_across_A": "The shortest distance between an atom of the substrate and one of the film.", "interface_dipole_eV": "How far joining raises the film's levels against the substrate's, from where a common vacuum level puts them.", "standard_errors": "Rough allowances for tied endings, a field in a slab, charge in r²SCAN's bands or a semimetal's gap on the k-mesh. They aren't statistical, and leave out the method's own error."}, "search": ["the learned potential PET-MAD, with D3's dispersion, relaxed 32 placings, and has a work of separation of 0.61 J/m² for this one", "AlWO₄ ends, before relaxing and in one cell of its face, in O₂, Al₂W₂O₄ at 1.5 Å, O₂ at 2.9 Å", "Sr₂Ru₃O₁₀ ends, before relaxing and in one cell of its face, in SrO, O₂ at 0.5 Å, Ru₃O₄ at 1.9 Å"], "other_endings": [], "bonding": "shortest distance across 2.55 Å (Sr–O, the film's atom first); contacts within 1.17 times their covalent radii and 0.7 Å of both atoms' shortest: Sr–O 5.6 per nm² at 2.55–2.69 Å", "structure": {"cell_A": [[5.71, 0.0, 0.0], [0.0, 12.6, 0.0], [0.0, 0.0, 51.84]], "symbols": "O O Al O O W W O O Al O O O O Al O O W W O O Al O O O O Al O O W W O O Al O O O O Al O O W W O O Al O O O O Al O O W W O O Al O O O O Al O O W W O O Al O O O O Al O O W W O O Al O O O O Al O O W W O O Al O O O O Al O O W W O O Al O O O O Al O O W W O O Al O O O O Al O O W W O O Al O O O O Al O O W W O O Al O O O O Al O O W W O O Al O O O O Al O O W W O O Al O O Sr O O O O O Ru Ru Ru O O O O O Sr Sr O O O O O Ru Ru Ru O O O O O Sr Sr O O O O O Ru Ru Ru O O O O O Sr Sr O O O O O Ru Ru Ru O O O O O Sr Sr O O O O O Ru Ru Ru O O O O O Sr Sr O O O O O Ru Ru Ru O O O O O Sr", "substrate_atoms": 168, "positions_from_the_learned_potential_A": [[2.86, 6.33, 6.65], [5.71, 6.24, 6.9], [5.71, 3.15, 8.22], [4.25, 4.3, 8.02], [1.46, 4.3, 8.02], [4.19, 6.26, 8.04], [1.53, 6.26, 8.04], [4.3, 1.93, 8.02], [1.41, 1.94, 8.02], [2.85, 3.08, 8.38], [5.71, 6.3, 9.39], [2.85, 6.25, 9.52], [5.71, 3.16, 9.99], [2.86, 3.11, 10.17], [2.85, 0.03, 11.32], [1.39, 1.23, 11.41], [4.32, 1.22, 11.41], [1.3, 3.13, 11.48], [4.41, 3.13, 11.48], [4.31, 5.04, 11.42], [1.4, 5.04, 11.41], [2.85, 6.24, 11.52], [2.85, 3.15, 12.76], [5.71, 3.11, 12.95], [2.85, 0.01, 13.25], [2.85, 6.27, 13.44], [2.85, 3.17, 14.63], [1.41, 4.39, 14.73], [4.3, 4.39, 14.73], [1.3, 6.29, 14.74], [4.41, 6.29, 14.74], [1.45, 1.89, 14.74], [4.26, 1.89, 14.74], [5.71, 3.11, 14.84], [2.85, 6.3, 16.04], [5.71, 6.27, 16.22], [2.85, 3.16, 16.53], [5.71, 3.13, 16.71], [5.71, 0.02, 17.91], [4.26, 1.24, 18.01], [1.45, 1.24, 18.01], [4.16, 3.14, 18.01], [1.55, 3.14, 18.01], [1.45, 5.04, 18.02], [4.26, 5.04, 18.02], [5.71, 6.26, 18.12], [5.71, 3.15, 19.31], [2.85, 3.12, 19.5], [5.71, 0.01, 19.8], [5.71, 6.28, 19.99], [5.71, 3.17, 21.18], [4.26, 4.39, 21.28], [1.45, 4.39, 21.28], [4.16, 6.29, 21.29], [1.55, 6.29, 21.29], [4.3, 1.89, 21.29], [1.41, 1.89, 21.29], [2.85, 3.11, 21.39], [2.85, 0.01, 22.59], [2.85, 6.27, 22.77], [5.71, 3.17, 23.08], [2.85, 3.13, 23.26], [2.86, 0.04, 24.49], [1.4, 1.25, 24.61], [4.31, 1.25, 24.6], [1.3, 3.15, 24.54], [4.41, 3.15, 24.55], [4.32, 5.05, 24.59], [1.39, 5.06, 24.61], [2.85, 6.26, 24.7], [2.86, 3.18, 25.87], [0.0, 3.13, 26.04], [2.87, 0.01, 26.45], [2.86, 6.28, 26.61], [2.86, 3.23, 27.66], [1.4, 4.35, 28.07], [4.31, 4.36, 28.01], [1.31, 6.36, 27.91], [4.41, 6.33, 27.97], [1.47, 1.98, 27.97], [4.24, 1.98, 28.0], [5.7, 3.14, 27.82], [0.03, 0.02, 29.14], [0.03, 6.26, 29.39], [0.0, 0.03, 6.65], [2.85, 12.54, 6.9], [2.85, 9.45, 8.22], [1.39, 10.6, 8.02], [4.32, 10.61, 8.02], [1.33, 12.56, 8.04], [4.38, 12.56, 8.04], [1.45, 8.23, 8.02], [4.26, 8.24, 8.02], [5.71, 9.38, 8.38], [2.85, 12.6, 9.39], [5.71, 12.55, 9.52], [2.85, 9.46, 9.99], [0.0, 9.41, 10.17], [5.71, 6.33, 11.32], [4.24, 7.53, 11.41], [1.47, 7.52, 11.41], [4.15, 9.43, 11.48], [1.56, 9.43, 11.48], [1.46, 11.34, 11.42], [4.25, 11.34, 11.41], [5.71, 12.54, 11.52], [5.71, 9.45, 12.76], [2.85, 9.41, 12.95], [5.71, 6.31, 13.25], [5.71, 12.57, 13.44], [5.71, 9.47, 14.63], [4.26, 10.69, 14.73], [1.45, 10.69, 14.73], [4.16, 12.59, 14.74], [1.55, 12.59, 14.74], [4.3, 8.19, 14.74], [1.41, 8.19, 14.74], [2.85, 9.41, 14.84], [5.71, 12.6, 16.04], [2.85, 12.57, 16.22], [5.71, 9.46, 16.53], [2.85, 9.43, 16.71], [2.85, 6.32, 17.91], [1.41, 7.54, 18.01], [4.3, 7.54, 18.01], [1.3, 9.44, 18.01], [4.41, 9.44, 18.01], [4.3, 11.34, 18.02], [1.41, 11.34, 18.02], [2.85, 12.56, 18.12], [2.85, 9.45, 19.31], [5.71, 9.42, 19.5], [2.85, 6.31, 19.8], [2.85, 12.58, 19.99], [2.85, 9.47, 21.18], [1.41, 10.69, 21.28], [4.3, 10.69, 21.28], [1.3, 12.59, 21.29], [4.41, 12.59, 21.29], [1.45, 8.19, 21.29], [4.26, 8.19, 21.29], [5.71, 9.41, 21.39], [5.71, 6.31, 22.59], [5.71, 12.57, 22.77], [2.85, 9.47, 23.08], [5.71, 9.43, 23.26], [5.71, 6.34, 24.49], [4.25, 7.55, 24.6], [1.46, 7.55, 24.61], [4.16, 9.45, 24.55], [1.56, 9.45, 24.54], [1.46, 11.36, 24.6], [4.25, 11.35, 24.6], [5.71, 12.56, 24.7], [0.0, 9.48, 25.87], [2.85, 9.43, 26.04], [5.69, 6.32, 26.45], [5.71, 12.58, 26.61], [5.7, 9.53, 27.66], [4.25, 10.66, 28.0], [1.45, 10.65, 28.07], [4.16, 0.03, 27.98], [1.55, 0.06, 27.91], [4.32, 8.28, 28.0], [1.38, 8.28, 27.97], [2.86, 9.44, 27.82], [2.82, 6.32, 29.14], [2.82, 12.56, 29.39], [1.43, 3.27, 45.06], [4.29, 3.29, 45.19], [4.28, 12.12, 44.91], [1.43, 12.1, 44.75], [2.85, 1.59, 43.74], [0.0, 1.59, 43.73], [4.28, 2.82, 43.48], [5.6, 12.26, 43.52], [2.96, 12.26, 43.52], [0.06, 4.08, 43.2], [2.8, 4.08, 43.2], [1.43, 12.48, 42.39], [4.28, 12.42, 42.09], [4.28, 2.71, 41.68], [1.43, 2.36, 41.64], [4.29, 4.66, 40.0], [1.44, 4.27, 40.01], [1.43, 0.97, 39.59], [4.29, 0.88, 39.35], [5.7, 2.92, 38.3], [2.88, 2.92, 38.3], [1.43, 4.16, 38.17], [2.76, 1.01, 38.17], [0.1, 1.01, 38.17], [2.87, 5.41, 38.04], [0.0, 5.41, 38.05], [4.29, 1.14, 36.99], [1.43, 1.07, 36.75], [1.43, 4.04, 36.34], [4.29, 3.66, 36.33], [1.39, 12.26, 34.69], [4.32, 11.9, 34.68], [4.29, 2.24, 34.23], [1.43, 2.16, 33.95], [2.79, 4.27, 33.2], [0.11, 4.29, 33.13], [4.32, 5.53, 32.87], [5.61, 2.41, 32.82], [2.95, 2.42, 32.82], [5.67, 0.48, 32.63], [2.86, 0.47, 32.61], [1.43, 2.55, 31.6], [4.28, 2.58, 31.44], [4.21, 4.96, 31.23], [1.52, 5.21, 31.17], [1.43, 9.57, 45.06], [4.29, 9.6, 45.19], [4.28, 5.82, 44.91], [1.43, 5.8, 44.75], [2.85, 7.89, 43.74], [0.0, 7.89, 43.73], [4.28, 9.12, 43.48], [5.6, 5.96, 43.52], [2.96, 5.96, 43.52], [0.06, 10.38, 43.2], [2.8, 10.38, 43.2], [1.43, 6.18, 42.39], [4.28, 6.12, 42.09], [4.28, 9.01, 41.68], [1.43, 8.66, 41.64], [4.29, 10.97, 40.0], [1.44, 10.57, 40.01], [1.43, 7.27, 39.59], [4.29, 7.18, 39.35], [5.7, 9.22, 38.3], [2.88, 9.22, 38.3], [1.43, 10.46, 38.17], [2.76, 7.31, 38.17], [0.1, 7.31, 38.17], [2.87, 11.71, 38.04], [0.0, 11.71, 38.05], [4.29, 7.44, 36.99], [1.43, 7.37, 36.75], [1.43, 10.34, 36.34], [4.29, 9.96, 36.33], [1.46, 5.96, 34.69], [4.28, 5.6, 34.68], [4.28, 8.54, 34.23], [1.43, 8.46, 33.95], [2.75, 10.59, 33.13], [0.07, 10.56, 33.21], [4.25, 11.83, 32.88], [5.61, 8.72, 32.82], [2.95, 8.71, 32.81], [5.7, 6.77, 32.61], [2.9, 6.78, 32.63], [1.42, 8.86, 31.6], [4.28, 8.88, 31.44], [4.39, 11.26, 31.24], [1.33, 11.51, 31.17]], "relaxed_positions_A": [[2.86, 6.33, 6.65], [5.71, 6.24, 6.9], [5.71, 3.15, 8.22], [4.25, 4.3, 8.02], [1.46, 4.3, 8.02], [4.19, 6.26, 8.04], [1.53, 6.26, 8.04], [4.3, 1.93, 8.02], [1.41, 1.94, 8.02], [2.85, 3.08, 8.38], [5.71, 6.3, 9.39], [2.85, 6.25, 9.52], [5.71, 3.16, 9.99], [2.86, 3.11, 10.17], [2.85, 0.03, 11.32], [1.39, 1.23, 11.41], [4.32, 1.22, 11.41], [1.3, 3.13, 11.48], [4.41, 3.13, 11.48], [4.31, 5.04, 11.42], [1.4, 5.04, 11.41], [2.85, 6.24, 11.52], [2.85, 3.15, 12.76], [5.71, 3.11, 12.95], [2.85, 0.01, 13.25], [2.85, 6.27, 13.44], [2.85, 3.17, 14.63], [1.41, 4.39, 14.73], [4.3, 4.39, 14.73], [1.3, 6.29, 14.74], [4.41, 6.29, 14.74], [1.45, 1.89, 14.74], [4.26, 1.89, 14.74], [5.71, 3.11, 14.84], [2.85, 6.3, 16.04], [5.71, 6.27, 16.22], [2.85, 3.16, 16.53], [5.71, 3.13, 16.71], [5.71, 0.02, 17.91], [4.26, 1.24, 18.01], [1.45, 1.24, 18.01], [4.16, 3.14, 18.01], [1.55, 3.14, 18.01], [1.45, 5.04, 18.02], [4.26, 5.04, 18.02], [5.71, 6.26, 18.12], [5.71, 3.15, 19.31], [2.85, 3.12, 19.5], [5.71, 0.01, 19.8], [5.71, 6.28, 19.99], [5.71, 3.17, 21.18], [4.26, 4.39, 21.28], [1.45, 4.39, 21.28], [4.16, 6.29, 21.29], [1.55, 6.29, 21.29], [4.3, 1.89, 21.29], [1.41, 1.89, 21.29], [2.85, 3.11, 21.39], [2.85, 0.01, 22.59], [2.85, 6.27, 22.77], [5.71, 3.17, 23.08], [2.85, 3.13, 23.26], [2.86, 0.03, 24.5], [1.41, 1.25, 24.6], [4.3, 1.25, 24.6], [1.3, 3.15, 24.55], [4.41, 3.15, 24.55], [4.3, 5.05, 24.59], [1.4, 5.05, 24.6], [2.85, 6.26, 24.71], [2.85, 3.18, 25.86], [0.0, 3.14, 26.04], [2.87, 0.01, 26.45], [2.85, 6.28, 26.61], [2.86, 3.25, 27.65], [1.41, 4.37, 28.05], [4.3, 4.38, 27.99], [1.3, 6.38, 27.92], [4.41, 6.35, 27.98], [1.47, 1.99, 27.98], [4.25, 1.99, 27.99], [5.71, 3.17, 27.83], [0.02, 0.07, 29.15], [0.03, 6.22, 29.4], [0.0, 0.03, 6.65], [2.85, 12.54, 6.9], [2.85, 9.45, 8.22], [1.39, 10.6, 8.02], [4.32, 10.61, 8.02], [1.33, 12.56, 8.04], [4.38, 12.56, 8.04], [1.45, 8.23, 8.02], [4.26, 8.24, 8.02], [5.71, 9.38, 8.38], [2.85, 12.6, 9.39], [5.71, 12.55, 9.52], [2.85, 9.46, 9.99], [0.0, 9.41, 10.17], [5.71, 6.33, 11.32], [4.24, 7.53, 11.41], [1.47, 7.52, 11.41], [4.15, 9.43, 11.48], [1.56, 9.43, 11.48], [1.46, 11.34, 11.42], [4.25, 11.34, 11.41], [5.71, 12.54, 11.52], [5.71, 9.45, 12.76], [2.85, 9.41, 12.95], [5.71, 6.31, 13.25], [5.71, 12.57, 13.44], [5.71, 9.47, 14.63], [4.26, 10.69, 14.73], [1.45, 10.69, 14.73], [4.16, 12.59, 14.74], [1.55, 12.59, 14.74], [4.3, 8.19, 14.74], [1.41, 8.19, 14.74], [2.85, 9.41, 14.84], [5.71, 12.6, 16.04], [2.85, 12.57, 16.22], [5.71, 9.46, 16.53], [2.85, 9.43, 16.71], [2.85, 6.32, 17.91], [1.41, 7.54, 18.01], [4.3, 7.54, 18.01], [1.3, 9.44, 18.01], [4.41, 9.44, 18.01], [4.3, 11.34, 18.02], [1.41, 11.34, 18.02], [2.85, 12.56, 18.12], [2.85, 9.45, 19.31], [5.71, 9.42, 19.5], [2.85, 6.31, 19.8], [2.85, 12.58, 19.99], [2.85, 9.47, 21.18], [1.41, 10.69, 21.28], [4.3, 10.69, 21.28], [1.3, 12.59, 21.29], [4.41, 12.59, 21.29], [1.45, 8.19, 21.29], [4.26, 8.19, 21.29], [5.71, 9.41, 21.39], [5.71, 6.31, 22.59], [5.71, 12.57, 22.77], [2.85, 9.47, 23.08], [5.71, 9.43, 23.26], [5.71, 6.33, 24.5], [4.26, 7.55, 24.6], [1.44, 7.55, 24.6], [4.15, 9.45, 24.55], [1.56, 9.45, 24.55], [1.46, 11.35, 24.6], [4.26, 11.35, 24.59], [5.71, 12.57, 24.71], [0.0, 9.48, 25.86], [2.85, 9.44, 26.04], [5.69, 6.31, 26.45], [5.72, 12.58, 26.61], [5.7, 9.55, 27.65], [4.26, 10.68, 27.99], [1.44, 10.67, 28.05], [4.16, 0.05, 27.98], [1.55, 0.08, 27.92], [4.32, 8.29, 27.99], [1.39, 8.3, 27.98], [2.86, 9.47, 27.83], [2.83, 6.37, 29.15], [2.83, 12.51, 29.4], [1.42, 3.26, 45.02], [4.29, 3.29, 45.15], [4.28, 12.11, 44.86], [1.43, 12.09, 44.7], [2.85, 1.58, 43.69], [0.0, 1.58, 43.69], [4.28, 2.81, 43.44], [5.6, 12.25, 43.47], [2.96, 12.25, 43.47], [0.06, 4.07, 43.15], [2.8, 4.07, 43.16], [1.43, 12.47, 42.34], [4.28, 12.41, 42.04], [4.28, 2.7, 41.63], [1.43, 2.35, 41.6], [4.28, 4.66, 39.96], [1.43, 4.27, 39.96], [1.43, 0.96, 39.55], [4.28, 0.88, 39.3], [5.7, 2.91, 38.26], [2.87, 2.91, 38.25], [1.43, 4.15, 38.13], [2.76, 1.0, 38.13], [0.09, 1.0, 38.13], [2.86, 5.4, 38.0], [0.0, 5.4, 38.0], [4.29, 1.13, 36.95], [1.43, 1.06, 36.7], [1.43, 4.03, 36.29], [4.29, 3.65, 36.29], [1.39, 12.24, 34.64], [4.31, 11.89, 34.68], [4.29, 2.24, 34.17], [1.43, 2.15, 33.89], [2.8, 4.24, 33.17], [0.1, 4.27, 33.09], [4.32, 5.5, 32.86], [5.6, 2.38, 32.74], [2.98, 2.39, 32.75], [5.69, 0.45, 32.63], [2.84, 0.44, 32.6], [1.45, 2.56, 31.54], [4.29, 2.51, 31.35], [4.18, 4.96, 31.2], [1.54, 5.19, 31.19], [1.42, 9.56, 45.02], [4.29, 9.59, 45.15], [4.28, 5.81, 44.86], [1.43, 5.79, 44.7], [2.85, 7.88, 43.69], [0.0, 7.88, 43.69], [4.28, 9.11, 43.44], [5.6, 5.95, 43.47], [2.96, 5.95, 43.47], [0.06, 10.37, 43.15], [2.8, 10.37, 43.16], [1.43, 6.17, 42.34], [4.28, 6.11, 42.04], [4.28, 9.0, 41.63], [1.43, 8.65, 41.6], [4.28, 10.96, 39.96], [1.43, 10.57, 39.96], [1.43, 7.26, 39.55], [4.28, 7.18, 39.3], [5.7, 9.21, 38.26], [2.87, 9.21, 38.25], [1.43, 10.45, 38.13], [2.76, 7.3, 38.13], [0.09, 7.3, 38.13], [2.86, 11.7, 38.0], [0.0, 11.7, 38.0], [4.29, 7.43, 36.95], [1.43, 7.36, 36.7], [1.43, 10.33, 36.29], [4.29, 9.95, 36.29], [1.46, 5.94, 34.64], [4.26, 5.59, 34.68], [4.28, 8.53, 34.17], [1.43, 8.45, 33.89], [2.76, 10.57, 33.09], [0.06, 10.53, 33.17], [4.25, 11.8, 32.87], [5.6, 8.69, 32.75], [2.97, 8.68, 32.74], [5.72, 6.74, 32.6], [2.87, 6.75, 32.63], [1.42, 8.86, 31.55], [4.27, 8.81, 31.35], [4.39, 11.26, 31.2], [1.32, 11.49, 31.19]], "largest_force_eV_per_A": 0.073}, "notes_on_the_results": {"warnings": ["Alone, the slab of AlWO₄ has states deep in its gap, as a face that isn't fully reconstructed does. Its bare levels, the dipole and the work may therefore be far from a real surface's, and so may the line-up where the crystals hardly bond.", "The Fermi level has reached r²SCAN's own conduction band, whose carriers hold it back, so the barriers are less sure. The edges are read just behind the relaxed atoms."]}, "run_times": ["structure search with the learned potential PET-MAD and D3 (258 atoms): 678 s on 16 vCPUs (AMD EPYC).", "r²SCAN+rVV10 potentials and edges of a bulk crystal in our DFT code (12 atoms): 7 s on 16 vCPUs (Intel Xeon).", "HSE06 band edges of a bulk crystal in our DFT code (12 atoms): 13 s on 16 vCPUs (AMD EPYC).", "r²SCAN+rVV10 relaxation of a slab in our DFT code, 3 runs (90 to 258 atoms): 186 to 936 s each on 16 vCPUs (AMD EPYC, Intel Xeon).", "r²SCAN+rVV10 single point of a slab in our DFT code (258 atoms): 387 s on 60 vCPUs (Intel Xeon).", "r²SCAN+rVV10 single point of a slab in our DFT code, 2 runs (90 to 168 atoms): 196 to 380 s each on 16 vCPUs (Intel Xeon)."]}